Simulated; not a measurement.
{"material": "F-43m ZnTe(110) on P-3m1 BaMg₂Bi₂(0001)", "family": "junctions of semiconductors and insulators", "design": {"substrate": "BaMg2Bi2", "film": "ZnTe", "fit": 1}, "method": "One abrupt interface between two stoichiometric slabs in vacuum, at 0 K, with the film strained to the substrate. Indices are on the axes of each space group's standard setting. Each crystal was relaxed beforehand in r²SCAN+rVV10 in VASP. The learned potential PET-MAD ranked its faces and endings, and with D3 chose the arrangement, and but for magnetic metals and some other magnets set the film's thinning and inner displacements and each slab's far face, which DFT holds as they are. r²SCAN+rVV10 in our DFT code (PAW, 480 eV, dipole correction) relaxed up to 6 Å on each side of the interface, and the same atoms of each slab alone, for up to three pairs of endings. The values are those of the pair with the highest work of separation less the cost of its two cuts, which is the potential's less what the bare slabs gain in DFT. Band edges are those of the unstrained bulk crystals in HSE06, plus any spin–orbit shift, lined up by the atoms' potentials in each slab's middle, and followed to the interface along any field there. The spin–orbit shifts of BaMg₂Bi₂ are HSE06's own, on that build. They're how far the whole zone's edges move, against the mean potential, when the coupling is turned on. The spin–orbit shifts of ZnTe are from r²SCAN in VASP.", "check_against_measurements": {"summary": "The valence offsets were compared with published measurements on 103 pairs, whatever face was measured, and the conduction offsets on 40, many of them derived from measured gaps. They were 0.91 and 0.93 eV off (root mean square). Half of the valence offsets were within 0.38 eV, but 19 missed by over 1 eV, and the worst by 3.9 eV. Sorted afterwards, those with a face that is said to be made neutral by a partly filled plane, or with a warning of a field, did no better than predicting no change, and those with a gap of over 6 eV were about 1.2 eV off. The work and the dipole are unchecked. About a fifth of the library was added after this comparison: most of its magnets, ordered alloys and semimetals, every crystal of over 24 atoms, and those with Pr, Nd or a noble gas.", "properties": {"valence offset": {"bar": "missed, with a mean error in a change of 0.92 eV, against a bar of 0.35 and 1.76 for predicting no change", "least_change_taken_as_resolved": "0.95 eV"}, "conduction offset": {"bar": "missed, with a mean error in a change of 0.70 eV, against a bar of 0.35 and 1.42 for predicting no change", "least_change_taken_as_resolved": "0.95 eV"}}}, "known_limit": "Our DFT code often warns that a k-mesh, which is shifted off Γ, lacks the crystal's symmetry. For 107 bulk crystals with that warning, the HSE06 gaps were within 0.1 eV of VASP's. Its effect on the slabs is untested.", "warnings": ["Nothing tests how far the two crystals would react in time, or whether this interface could be grown. Other faces, endings or oxygen contents can give very different values."], "caution": "Some of these results are doubtful; see the notes after them.", "substrate": {"formula": "BaMg2Bi2", "space_group": "P-3m1", "lattice_lengths_A": [4.86, 4.86, 8.248], "face": "(0001)", "cells_in_the_ending": 1, "outer_planes_before_relaxing": "Mg, Bi at 0.9 Å", "on_the_relaxed_bare_face": "each element's outermost atom lies at a depth of 0.0 Å for Mg, 0.6 Å for Bi and 2.9 Å for Ba", "hse06_gap_eV": 0.49, "r2scan_rvv10_gap_without_spin_orbit_coupling_eV": 1.05, "spin_orbit_coupling_included": true, "bare_ionisation_energy_eV": 3.5, "bare_electron_affinity_eV": 3.02}, "film": {"formula": "ZnTe", "space_group": "F-43m", "lattice_lengths_A": [6.085, 6.085, 6.085], "face": "(110)", "cells_in_the_ending": 1, "outer_planes_before_relaxing": "ZnTe, ZnTe at 2.2 Å", "on_the_relaxed_bare_face": "each element's outermost atom lies at a depth of 0.0 Å for Te and 0.8 Å for Zn", "note": "The lattice lengths are the unstrained crystal's, and the bare levels the strained film's.", "hse06_gap_eV": 2.03, "r2scan_rvv10_gap_without_spin_orbit_coupling_eV": 1.83, "spin_orbit_coupling_included": true, "bare_ionisation_energy_eV": 5.36, "bare_electron_affinity_eV": 3.32}, "fit": "4 cells of ZnTe(110) on 5 of BaMg₂Bi₂(0001), with [1-10] along [1-100], in 102.3 Å² and 147 atoms; the film is strained by −0.2% and −2.2% in the plane and +0.7% along its normal", "values": {"valence_offset_eV": -1.03, "conduction_offset_eV": 0.51, "work_of_separation_J_per_m2": 0.49, "shortest_distance_across_A": 2.75, "interface_dipole_eV": 0.82, "alignment": "straddling (type I), with the lower conduction edge in BaMg₂Bi₂ and the higher valence edge in BaMg₂Bi₂"}, "standard_errors": {}, "definitions": {"valence_offset_eV": "The film's valence edge less the substrate's.", "conduction_offset_eV": "The film's conduction edge less the substrate's.", "work_of_separation_J_per_m2": "The energy to part the interface into two relaxed slabs, with the film still strained.", "shortest_distance_across_A": "The shortest distance between an atom of the substrate and one of the film.", "interface_dipole_eV": "How far joining raises the film's levels against the substrate's, from where a common vacuum level puts them."}, "search": ["the learned potential PET-MAD, with D3's dispersion, relaxed 32 placings, and has a work of separation of 0.56 J/m² for this one", "BaMg₂Bi₂ ends, before relaxing and in one cell of its face, in Mg, Bi at 0.9 Å", "ZnTe ends, before relaxing and in one cell of its face, in ZnTe, ZnTe at 2.2 Å"], "other_endings": [], "bonding": "shortest distance across 2.75 Å (Te–Mg, the film's atom first); contacts within 1.17 times their covalent radii and 0.7 Å of both atoms' shortest: Te–Mg 3.9 per nm² at 2.75–3.20 Å, Zn–Bi 2.9 per nm² at 2.78–2.91 Å, Zn–Mg 1.0 per nm² at 3.06 Å", "structure": {"cell_A": [[0.0, 8.419, 0.0], [-12.151, -4.209, 0.0], [0.0, 0.0, 56.0]], "symbols": "Mg Bi Ba Bi Mg Mg Bi Ba Bi Mg Mg Bi Ba Bi Mg Mg Bi Ba Bi Mg Mg Bi Ba Bi Mg Mg Bi Ba Bi Mg Mg Bi Ba Bi Mg Mg Bi Ba Bi Mg Mg Bi Ba Bi Mg Mg Bi Ba Bi Mg Mg Bi Ba Bi Mg Mg Bi Ba Bi Mg Mg Bi Ba Bi Mg Mg Bi Ba Bi Mg Mg Bi Ba Bi Mg Zn Te Zn Te Zn Te Zn Te Zn Te Zn Te Zn Te Zn Te Zn Te Zn Te Zn Te Zn Te Zn Te Zn Te Zn Te Zn Te Zn Te Zn Te Zn Te Zn Te Zn Te Zn Te Zn Te Zn Te Zn Te Zn Te Zn Te Zn Te Zn Te Zn Te Zn Te Zn Te Zn Te Zn Te Zn Te Zn Te", "substrate_atoms": 75, "positions_from_the_learned_potential_A": [[-7.29, 1.41, 6.83], [-9.72, 2.81, 7.38], [-9.72, 0.0, 9.69], [-7.29, 1.4, 11.89], [-9.72, 2.81, 12.82], [-7.29, 1.4, 14.83], [-9.72, 2.81, 15.77], [-9.72, -0.0, 17.95], [-7.29, 1.4, 20.14], [-9.72, 2.81, 21.07], [-7.29, 1.4, 23.08], [-9.72, 2.81, 24.01], [-9.71, 0.06, 26.27], [-7.01, 1.46, 28.54], [-9.51, 2.95, 29.32], [-2.43, 1.41, 6.83], [-4.86, 2.81, 7.38], [-4.86, 0.0, 9.69], [-2.43, 1.4, 11.89], [-4.86, 2.81, 12.82], [-2.43, 1.4, 14.83], [-4.86, 2.81, 15.77], [-4.86, -0.0, 17.95], [-2.43, 1.4, 20.14], [-4.86, 2.81, 21.07], [-2.43, 1.4, 23.08], [-4.86, 2.81, 24.01], [-4.9, -0.06, 26.2], [-2.42, 1.37, 27.98], [-4.41, 2.79, 29.43], [-4.86, 5.61, 6.83], [-7.29, -1.4, 7.38], [-7.29, 4.21, 9.69], [-4.86, 5.61, 11.89], [-7.29, -1.4, 12.82], [-4.86, 5.61, 14.83], [-7.29, -1.4, 15.77], [-7.29, 4.21, 17.95], [-4.86, 5.61, 20.14], [-7.29, -1.4, 21.07], [-4.86, 5.61, 23.08], [-7.29, -1.4, 24.01], [-7.28, 4.23, 26.29], [-5.01, 5.58, 28.87], [-7.58, -1.35, 29.12], [-9.72, -2.8, 6.83], [-0.0, 2.81, 7.38], [-12.15, -4.21, 9.69], [-9.72, -2.81, 11.89], [0.0, 2.81, 12.82], [-9.72, -2.81, 14.83], [0.0, 2.81, 15.77], [0.0, 0.0, 17.95], [-9.72, -2.81, 20.14], [0.0, 2.81, 21.07], [-9.72, -2.81, 23.08], [0.0, 2.81, 24.01], [-12.13, 4.14, 26.17], [-9.85, -2.81, 28.21], [-0.11, 2.75, 29.03], [-0.0, 5.61, 6.83], [-2.43, 7.02, 7.38], [-2.43, 4.21, 9.69], [0.0, 5.61, 11.89], [-2.43, 7.02, 12.82], [0.0, 5.61, 14.83], [-2.43, 7.02, 15.77], [-2.43, 4.21, 17.95], [0.0, 5.61, 20.14], [-2.43, 7.02, 21.07], [0.0, 5.61, 23.08], [-2.43, 7.02, 24.01], [-2.46, 4.27, 26.24], [-12.07, 1.45, 28.72], [-2.56, 7.17, 29.18], [-7.05, 5.48, 48.41], [-2.22, 3.37, 49.17], [-3.51, 3.37, 46.89], [-5.08, 5.48, 46.76], [-0.51, 5.47, 44.6], [-2.07, 3.37, 44.66], [-3.53, 3.36, 42.47], [-5.08, 5.47, 42.47], [-6.57, 5.47, 40.3], [-2.04, 3.36, 40.3], [-3.53, 3.36, 38.13], [-5.08, 5.47, 38.13], [-6.55, 5.45, 35.96], [-2.02, 3.38, 35.99], [-3.51, 3.34, 33.85], [-5.07, 5.43, 33.77], [-6.34, 5.51, 31.44], [-2.15, 3.36, 31.54], [-0.97, 5.48, 48.41], [-8.29, -0.84, 49.17], [-9.59, -0.84, 46.89], [-11.15, 1.27, 46.76], [-6.59, 1.26, 44.6], [-8.14, -0.84, 44.66], [-9.61, -0.85, 42.47], [-11.15, 1.26, 42.47], [-0.49, 5.47, 40.3], [-8.12, -0.85, 40.3], [-9.61, -0.85, 38.13], [-11.15, 1.26, 38.13], [-0.46, 5.48, 35.93], [-8.06, -0.84, 36.02], [-9.58, -0.83, 33.91], [-11.15, 1.24, 33.71], [-0.43, 5.45, 31.44], [-8.06, -0.88, 31.8], [-7.05, 1.27, 48.41], [-2.22, 7.58, 49.17], [-3.51, -0.84, 46.89], [-5.08, 1.27, 46.76], [-0.51, 1.26, 44.6], [-2.07, 7.58, 44.66], [-3.53, -0.85, 42.47], [-5.08, 1.26, 42.47], [-6.57, 1.26, 40.3], [-2.04, 7.57, 40.3], [-3.53, -0.85, 38.13], [-5.08, 1.26, 38.13], [-6.51, 1.27, 35.92], [-2.05, 7.57, 35.99], [-3.65, -0.83, 33.92], [-5.12, 1.3, 33.66], [-6.79, 1.35, 31.43], [-2.04, 7.51, 31.86], [-0.97, 1.27, 48.41], [-8.29, 3.37, 49.17], [-9.59, 3.37, 46.89], [-11.15, -2.94, 46.76], [-6.59, 5.47, 44.6], [-8.14, 3.37, 44.66], [-9.61, 3.36, 42.47], [-11.15, -2.95, 42.47], [-0.49, 1.26, 40.3], [-8.12, 3.36, 40.3], [-9.61, 3.36, 38.13], [-11.15, -2.95, 38.13], [-0.53, 1.26, 36.04], [-8.1, 3.35, 36.0], [-9.6, 3.34, 33.88], [-11.1, -2.94, 33.93], [-0.83, 1.28, 32.22], [-8.18, 3.54, 31.72]], "relaxed_positions_A": [[-7.29, 1.41, 6.83], [-9.72, 2.81, 7.38], [-9.72, 0.0, 9.69], [-7.29, 1.4, 11.89], [-9.72, 2.81, 12.82], [-7.29, 1.4, 14.83], [-9.72, 2.81, 15.77], [-9.72, 0.0, 17.95], [-7.29, 1.4, 20.14], [-9.72, 2.81, 21.07], [-7.29, 1.4, 23.08], [-9.72, 2.81, 24.01], [-9.71, 0.04, 26.22], [-7.03, 1.47, 28.51], [-9.53, 2.95, 29.32], [-2.43, 1.41, 6.83], [-4.86, 2.81, 7.38], [-4.86, 0.0, 9.69], [-2.43, 1.4, 11.89], [-4.86, 2.81, 12.82], [-2.43, 1.4, 14.83], [-4.86, 2.81, 15.77], [-4.86, 0.0, 17.95], [-2.43, 1.4, 20.14], [-4.86, 2.81, 21.07], [-2.43, 1.4, 23.08], [-4.86, 2.81, 24.01], [-4.88, -0.04, 26.17], [-2.4, 1.38, 28.02], [-4.45, 2.77, 29.4], [-4.86, 5.61, 6.83], [-7.29, -1.4, 7.38], [-7.29, 4.21, 9.69], [-4.86, 5.61, 11.89], [-7.29, -1.4, 12.82], [-4.86, 5.61, 14.83], [-7.29, -1.4, 15.77], [-7.29, 4.21, 17.95], [-4.86, 5.61, 20.14], [-7.29, -1.4, 21.07], [-4.86, 5.61, 23.08], [-7.29, -1.4, 24.01], [-7.28, 4.23, 26.23], [-5.01, 5.59, 28.88], [-7.57, -1.33, 29.11], [-9.72, -2.8, 6.83], [-0.0, 2.81, 7.38], [-12.15, -4.21, 9.69], [-9.72, -2.81, 11.89], [0.0, 2.81, 12.82], [-9.72, -2.81, 14.83], [0.0, 2.81, 15.77], [0.0, 0.0, 17.95], [-9.72, -2.81, 20.14], [0.0, 2.81, 21.07], [-9.72, -2.81, 23.08], [0.0, 2.81, 24.01], [-12.13, 4.15, 26.14], [-9.83, -2.81, 28.21], [-0.08, 2.74, 29.06], [-0.0, 5.61, 6.83], [-2.43, 7.02, 7.38], [-2.43, 4.21, 9.69], [0.0, 5.61, 11.89], [-2.43, 7.02, 12.82], [0.0, 5.61, 14.83], [-2.43, 7.02, 15.77], [-2.43, 4.21, 17.95], [0.0, 5.61, 20.14], [-2.43, 7.02, 21.07], [0.0, 5.61, 23.08], [-2.43, 7.02, 24.01], [-2.44, 4.25, 26.2], [-12.06, 1.44, 28.71], [-2.53, 7.17, 29.18], [-7.05, 5.48, 48.43], [-2.22, 3.37, 49.18], [-3.51, 3.37, 46.9], [-5.07, 5.48, 46.77], [-0.51, 5.47, 44.62], [-2.06, 3.37, 44.67], [-3.53, 3.36, 42.48], [-5.08, 5.47, 42.48], [-6.57, 5.47, 40.32], [-2.04, 3.36, 40.32], [-3.53, 3.36, 38.15], [-5.08, 5.47, 38.15], [-6.56, 5.45, 35.95], [-2.02, 3.38, 36.01], [-3.5, 3.34, 33.87], [-5.07, 5.43, 33.78], [-6.33, 5.53, 31.43], [-2.18, 3.39, 31.56], [-0.97, 5.48, 48.43], [-8.29, -0.84, 49.18], [-9.59, -0.84, 46.9], [-11.15, 1.27, 46.77], [-6.58, 1.26, 44.62], [-8.14, -0.84, 44.67], [-9.61, -0.85, 42.48], [-11.15, 1.26, 42.48], [-0.49, 5.47, 40.32], [-8.12, -0.85, 40.32], [-9.61, -0.85, 38.15], [-11.15, 1.26, 38.15], [-0.46, 5.48, 35.92], [-8.06, -0.83, 36.03], [-9.58, -0.83, 33.93], [-11.15, 1.24, 33.7], [-0.43, 5.45, 31.43], [-8.08, -0.89, 31.8], [-7.05, 1.27, 48.43], [-2.22, 7.58, 49.18], [-3.51, -0.84, 46.9], [-5.07, 1.27, 46.77], [-0.51, 1.26, 44.62], [-2.06, 7.58, 44.67], [-3.53, -0.85, 42.48], [-5.08, 1.26, 42.48], [-6.57, 1.26, 40.32], [-2.04, 7.57, 40.32], [-3.53, -0.85, 38.15], [-5.08, 1.26, 38.15], [-6.5, 1.28, 35.91], [-2.05, 7.57, 36.0], [-3.66, -0.83, 33.92], [-5.13, 1.3, 33.65], [-6.85, 1.34, 31.41], [-2.04, 7.51, 31.86], [-0.97, 1.27, 48.43], [-8.29, 3.37, 49.18], [-9.59, 3.37, 46.9], [-11.15, -2.94, 46.77], [-6.58, 5.47, 44.62], [-8.14, 3.37, 44.67], [-9.61, 3.36, 42.48], [-11.15, -2.95, 42.48], [-0.49, 1.26, 40.32], [-8.12, 3.36, 40.32], [-9.61, 3.36, 38.15], [-11.15, -2.95, 38.15], [-0.53, 1.26, 36.03], [-8.11, 3.35, 36.01], [-9.59, 3.34, 33.87], [-11.11, -2.94, 33.93], [-0.87, 1.3, 32.24], [-8.16, 3.54, 31.72]], "largest_force_eV_per_A": 0.033}, "notes_on_the_results": {"warnings": ["The comparison with measurements had no search of the whole zone, and took every spin–orbit shift from r²SCAN, so it doesn't test how the edges of BaMg₂Bi₂ are found here."]}, "run_times": ["structure search with the learned potential PET-MAD and D3 (147 atoms): 250 s on 16 vCPUs (AMD EPYC).", "r²SCAN+rVV10 potentials and edges of a bulk crystal in our DFT code, 2 runs (2 to 5 atoms): 4 s each on 16 vCPUs (AMD EPYC).", "HSE06 band edges of a bulk crystal in our DFT code, 2 runs (2 to 5 atoms): 9 to 26 s each on 16 vCPUs (AMD EPYC, Intel Xeon).", "r²SCAN+rVV10 relaxation of a slab in our DFT code, 3 runs (72 to 147 atoms): 65 to 368 s each on 16 vCPUs (AMD EPYC).", "r²SCAN+rVV10 single point of a slab in our DFT code, 3 runs (72 to 147 atoms): 45 to 327 s each on 16 vCPUs (AMD EPYC, Intel Xeon).", "HSE06 band edges of BaMg₂Bi₂, at listed points and over the zone, in our DFT code (5 atoms): 14 s on 16 vCPUs (Intel Xeon).", "HSE06 band edges of BaMg₂Bi₂ over the zone, without and with spin–orbit coupling, each started from r²SCAN, in our DFT code (5 atoms): 392 s on 16 vCPUs (Intel Xeon).", "HSE06 band edges of ZnTe, at listed points and over the zone, in our DFT code (2 atoms): 11 s on 16 vCPUs (Intel Xeon)."]}